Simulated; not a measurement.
{"formula": "Ti5Pd9P7", "space_group": "Amm2", "property": "Bader charges", "method": {"name": "r²SCAN, with Bader's analysis of the density", "program": "our DFT code", "known_error": "In our tests on over 100 crystals, our DFT code's and VASP's mean charges of an element differed by 0.01 e in the median, and by about 0.3 e at most, in perchlorates, where our DFT code's match a calculation with all the electrons."}, "notes": ["Sites are numbered by element in the order of the structure's list, and are given only where an element's atoms differ by 0.05 e or more.", "A Bader charge is not an oxidation state: in a salt it's usually smaller, and in an alloy it also counts how the atoms share the space.", "Our own script averages the atoms' charges, and gives any maximum of the density on a bond between two like atoms of a non-metal or metalloid to those atoms.", "Electrons between the atoms, as in an electride, count as an atom's unless the density has a maximum there."], "values": {"mean_charges_e": {"Ti": 1.53, "Pd": -0.25, "P": -0.77}, "charges_of_unlike_sites_e": {"Pd1": -0.45, "Pd2": -0.12, "Pd3": -0.35, "Pd4": -0.22, "Pd5": -0.2, "P1": -0.65, "P2": -0.87, "P3": -0.87, "P4": -0.64}, "mean_basin_volumes_Å3": {"Ti": 9.9, "Pd": 15.9, "P": 16.0}}, "structure": {"cell": {"a": 3.649, "b": 26.096, "c": 6.395}, "sites": [["Ti", "2a", 0, 0, 0], ["Ti", "4d", 0, 0.0873, 0.3709], ["Ti", "4e", 0.5, 0.2299, 0.7439], ["Pd", "2b", 0.5, 0, 0.3552], ["Pd", "4d", 0, 0.1421, 0.8024], ["Pd", "4d", 0, 0.1967, 0.4171], ["Pd", "4e", 0.5, 0.0593, 0.728], ["Pd", "4e", 0.5, 0.1547, 0.1403], ["P", "2a", 0, 0, 0.6074], ["P", "4d", 0, 0.2165, 0.0335], ["P", "4e", 0.5, 0.0654, 0.095], ["P", "4e", 0.5, 0.1437, 0.5519]], "relaxed_in": "r²SCAN", "starting_structure": "a guess, made by putting other elements into another crystal's structure, and relaxing or resizing it with learned potentials"}, "ground_state": {"method": "r²SCAN", "program": "our DFT code", "energy_above_hull_meV_per_atom": 9, "magnetic_order": "none"}, "run_times": {"this_property": ["Our DFT code, r²SCAN single point with Bader charges (21 atoms, 280 k-points): 64 s on 16 vCPUs (Intel Xeon)."]}}